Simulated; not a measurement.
{"reaction": "Rh(NH2)F5 + NH3 → Rh(NH2)2F4 + HF", "what": "Protolysis in the gas: the NH2 of NH3 takes the place of F on Rh, and that leaves with its H.", "about": "One reaction of two uncharged molecules in the gas. The first is a precursor for atomic layer or chemical vapour deposition, a fragment of one or the product of its earlier exchanges, and the other a co-reactant, etchant, by-product or radical that it may meet. Such reactions run where doses overlap, and are only analogues of those on a surface. The reaction was listed by rule, so the same pair may react faster in another way, and its molecules may never have been made. Each is taken as a monomer, though some, such as BH3 and many of Al's, dimerise. Formulas show which atoms are joined, and no multiple bonds.", "method": {"program": "PySCF 2.15.1, in Gaussian basis sets with density fitting. Elements beyond Kr have scalar-relativistic core potentials, and lighter ones no relativity.", "search": "The learned potential OrbMol-v2 searched each molecule's shapes, conformers and spins. It sought the path from random guesses with the bonds half made, and by drawing the free molecules together, and followed each saddle down on both sides. Isomers of one complex are taken to interconvert freely.", "structures": "The lowest few forms of each molecule and the lowest path's saddles were relaxed in ωB97X-D3(BJ), in def2-TZVP with def2-SVP on C and H. So were that path's intermediates, and the reactants' complex and the deepest one where the potential binds them by over 34 kJ/mol, in one whole spin. That functional also gave the harmonic vibrations (by finite differences), the dipoles, the Mayer bond orders and the Hirshfeld charges, whose free atoms are spherical, spin-restricted Hartree–Fock ones.", "energies": "Single points on those structures in def2-TZVPD, with no counterpoise correction. ωB97M-V is the main method, and each molecule has the spin that is lowest in it. Open shells are unrestricted, and so is a singlet saddle, pair's complex or molecule with a partly filled d shell, where ωB97X-D3(BJ) finds that lower. Those states were tested for stability only in that functional, from which the others start. The d⁰ molecules of Cr, Ru and Os were tested too, unless a doubt says otherwise, but are taken as open shells only where all four functionals prefer that by 8 kJ/mol or more, since exact exchange favours it. Other singlet molecules are restricted and untested. r²SCAN has no exact exchange, and usually puts barriers too low. Spin–orbit coupling is left out, but for the levels of free O, OH and halogen atoms, which are from separate first-order PBE0 runs in our DFT code.", "thermal_terms": "Ideal gases at 1 bar, of rigid rotors with unscaled harmonic vibrations, each in one conformer. The entropy of modes under about 100 cm⁻¹ is damped by Grimme's formula. All the methods share these terms.", "rates": "Transition-state theory from the free reactants over each saddle, with Eckart's tunnelling. That is in series with their meeting, as hard spheres 5 Å across, and with the products' parting, by detailed balance with such a meeting (or for a single product, with its falling apart at kT/h). They're forward rates, in the limit of high pressure, with any complex in a steady state. An error of 10 kJ/mol changes one eightfold at 300 °C. The shared entropies' error can be tenfold too, and isn't in the spread."}, "known_errors": ["Against measurements on small molecules, ωB97M-V missed three of our five marks. Its reaction enthalpies are off by 7 kJ/mol on average (8%) in 27 cases with no transition metal, which passed, and by 20 (24%) in 14 with one, which missed. Its 16 rates of abstraction are off threefold on average, which passed. Its 12 other rates are off twentyfold, and their changes between like cases by 106%, which missed. The worst are its only two of transition metals: Ti(NMe2)4 with NH3 is ten million times too slow, for no known reason, and Fe(CO)4 with H2, which changes spin, 20,000 times too fast. Its 20 activation energies are off by 7 kJ/mol (42%), which missed. In that order CCSD(T), which lacks that Ti case, is off by 6%, 16%, elevenfold, eightfold and 21%. Four more cases have no calculated rate. Nearly all the rates are of silanes and germanes, and none is of Mo, W, Ru, Rh or Ir, nor of an exchange between centres, a silylation, an addition to an oxo or a transfer of O.", "In 47 random cases with a rate, most of them small, a separate search from other random starts gave one over ten times higher in 1 (2%), by 300,000 times, and over ten times lower in 2.", "DFT refines only the potential's lowest saddle for a stage, unless that fails. "], "molecules": {"Rh(NH2)F5": {"spin": "doublet", "other_spins_over_it_kJ_mol": {"quartet": {"ωB97M-V": 4.8, "PW6B95-D3(BJ)": 4.2, "PBE0-D3(BJ)": 4.9, "r²SCAN-D4": 7.1}}, "reacting_bonds": ["Rh–F 1.83 Å, order 0.88"], "charges_e": ["Rh +0.88"], "dipole_D": 7.06, "symmetry_number": 2}, "NH3": {"spin": "singlet", "reacting_bonds": ["H–N 1.01 Å, order 1.00"], "dipole_D": 1.7, "symmetry_number": 3}, "Rh(NH2)2F4": {"search": "This form is from a further search, which made its ligands change places. It's 40 kJ/mol under the first search's in ωB97M-V, from which the path was sought.", "spin": "quartet", "reacting_bonds": ["Rh–N 1.96 Å, order 0.74"], "charges_e": ["Rh +0.73"], "dipole_D": 0.0, "symmetry_number": 4}, "HF": {"spin": "singlet", "reacting_bonds": ["H–F 0.93 Å, order 0.97"], "dipole_D": 1.9, "symmetry_number": 1}}, "reaction_enthalpy_at_298_K_kJ_mol": {"ωB97M-V": -143.2, "PW6B95-D3(BJ)": -133.4, "PBE0-D3(BJ)": -131.4, "r²SCAN-D4": -104.9, "range": "38.3 kJ/mol, 30% of their mean size", "signs": "agree"}, "of_which_zero_point_kJ_mol": -6.9, "reaction_entropy_at_298_K_J_mol_K": -5.9, "ωB97M-V_reaction_free_energy_at_1_bar_kJ_mol": {"100 °C": -141.2, "200 °C": -141.2, "300 °C": -141.4, "400 °C": -141.9}, "paths": [{"whole_spin": "doublet", "tries": 296, "path": "The lowest found. A lower one may exist.", "stages": [{"saddle_between": "the reactants' complex and the products' complex, by descents in DFT", "imaginary_mode_cm-1": "325i", "enthalpy_over_the_free_reactants_at_298_K_kJ_mol": {"ωB97M-V": -25.2, "PW6B95-D3(BJ)": -20.3, "PBE0-D3(BJ)": -11.1, "r²SCAN-D4": -7.6, "range": "17.6 kJ/mol, 110% of their mean size", "signs": "agree"}, "of_which_zero_point_kJ_mol": 3.1, "entropy_at_298_K_J_mol_K": -166.0, "parting": ["Rh–F 2.14 Å, order 0.39", "H–N 1.36 Å, order 0.33"], "forming": ["Rh–N 2.02 Å, order 0.94", "H–F 1.07 Å, order 0.61"], "charge_on_the_first_reactants_atoms_e": -0.23, "spin_on_them": 1.01, "structure_Å": "Rh 0.00 0.00 0.00; F -1.55 -1.05 -0.66; F 1.10 0.98 1.14; F 1.70 -1.31 -0.10; F -0.42 -1.02 1.50; F 0.44 1.57 -1.13; N -1.46 1.17 0.30; H -2.38 0.77 0.45; H -1.31 2.17 0.23; N 0.43 -0.66 -1.86; H 1.40 -1.27 -1.12; H -0.42 -1.14 -2.16; H 0.60 0.19 -2.40"}], "lowest_complexes_found": [{"what": "the products' complex", "enthalpy_over_the_free_reactants_at_298_K_kJ_mol": {"ωB97M-V": -196.7, "PW6B95-D3(BJ)": -181.5, "PBE0-D3(BJ)": -183.5, "r²SCAN-D4": -152.1, "range": "44.6 kJ/mol, 25% of their mean size", "signs": "agree"}, "entropy_at_298_K_J_mol_K": -133.3, "parting": ["Rh–F 3.55 Å, order 0.00", "H–N 2.68 Å, order 0.00"], "forming": ["Rh–N 1.98 Å, order 0.70", "H–F 0.97 Å, order 0.86"], "other_bonds_between_the_two": ["F–H 1.53 Å, order 0.13"], "charge_on_the_first_reactants_atoms_e": -0.4, "spin_on_them": 1.93}, {"what": "the reactants' complex", "enthalpy_over_the_free_reactants_at_298_K_kJ_mol": {"ωB97M-V": -130.5, "PW6B95-D3(BJ)": -125.3, "PBE0-D3(BJ)": -117.3, "r²SCAN-D4": -105.2, "range": "25.3 kJ/mol, 21% of their mean size", "signs": "agree"}, "entropy_at_298_K_J_mol_K": -136.6, "parting": ["Rh–F 1.91 Å, order 0.66", "H–N 1.02 Å, order 0.93"], "forming": ["Rh–N 3.10 Å, order 0.03", "H–F 1.85 Å, order 0.07"], "other_bonds_between_the_two": ["F–N 2.11 Å, order 0.32"], "charge_on_the_first_reactants_atoms_e": -0.48, "spin_on_them": 1.76}]}, {"whole_spin": "quartet", "tries": 360, "path": "The lowest found. A lower one may exist.", "stages": [{"saddle_between": "the reactants' complex and the products' complex, by descents in DFT", "imaginary_mode_cm-1": "167i", "enthalpy_over_the_free_reactants_at_298_K_kJ_mol": {"ωB97M-V": -31.4, "PW6B95-D3(BJ)": -18.4, "PBE0-D3(BJ)": -11.2, "r²SCAN-D4": 19.0, "range": "50.4 kJ/mol, 252% of their mean size", "signs": "differ"}, "of_which_zero_point_kJ_mol": -3.5, "entropy_at_298_K_J_mol_K": -122.6, "parting": ["Rh–F 2.78 Å, order 0.14", "H–N 1.58 Å, order 0.17"], "forming": ["Rh–N 2.78 Å, order 0.15", "H–F 0.98 Å, order 0.81"], "charge_on_the_first_reactants_atoms_e": -0.31, "spin_on_them": 2.09, "structure_Å": "Rh 0.00 0.00 0.00; F -1.68 -0.80 0.02; F -1.06 1.15 -2.30; F 0.90 -1.23 0.98; F -0.38 1.01 1.58; F 1.43 1.10 -0.46; N 0.35 -0.99 -1.65; H 1.13 -0.75 -2.26; H -0.33 -1.64 -2.03; N -1.48 2.35 -0.10; H -0.86 3.04 0.34; H -2.24 2.17 0.54; H -1.30 1.73 -1.55"}]}], "rates": {"whole_spin": "quartet", "°C": [100, 200, 300, 400], "log10_rate_constant_cm3_per_molecule_and_s": {"ωB97M-V": [-9.3, -9.5, -9.8, -10.1], "PW6B95-D3(BJ)": [-10.3, -10.7, -10.9, -11.0], "PBE0-D3(BJ)": [-11.3, -11.5, -11.6, -11.6], "r²SCAN-D4": [-15.5, -14.8, -14.3, -13.9], "range": [6.2, 5.3, 4.5, 3.8]}, "ωB97M-V_log10_chance_per_collision": [-0.1, -0.3, -0.7, -0.9], "ωB97M-V_limited_at_300_°C_by": "a saddle", "ωB97M-V_tunnelling_factor_at_the_highest_saddle": [1.0, 1.0, 1.0, 1.0]}, "doubts": ["Some of these results are doubtful; see the notes after them."], "notes_on_the_results": {"doubts": ["Rh(NH2)F5 mixes spins (⟨S²⟩ is 1.71 in ωB97M-V, for 0.75), so one determinant describes it poorly, and nothing was projected out.", "A complex mixes spins (⟨S²⟩ is 1.73 in ωB97M-V, for 0.75), so one determinant describes it poorly, and nothing was projected out.", "A complex mixes spins (⟨S²⟩ is 1.76 in ωB97M-V, for 0.75), so one determinant describes it poorly, and nothing was projected out.", "The rate is the quartet path's, which the reactants in their lowest spins can reach only by a change of spin. That crossing wasn't calculated, and can make it far slower.", "The doublet path, which the reactants enter with no crossing, gives a log10 rate constant of -12.5 at 300 °C in ωB97M-V, which is what would remain if they never crossed on the way in.", "Its highest saddle lies below the free reactants in electronic energy, where transition-state theory overstates the rate. No barrier was sought on the way into the complex before it."]}, "run_times": ["search over shapes, conformers and spins, with the learned potential OrbMol-v2, 4 runs (2 to 11 atoms): 12 to 93 s each on 4 vCPUs (AMD EPYC, Intel Xeon).", "ωB97X-D3(BJ) relaxations and vibrations, and single points in four functionals, in PySCF, 2 runs (9 to 11 atoms): 2,973 to 8,958 s each on 8 vCPUs (AMD EPYC).", "ωB97X-D3(BJ) relaxations and vibrations, and single points in four functionals, in PySCF, 2 runs (2 to 4 atoms): 10 to 16 s each on 4 vCPUs (AMD EPYC).", "search for a reaction's path, with the learned potential OrbMol-v2, 4 runs (13 atoms): 417 to 657 s each on 16 vCPUs (AMD EPYC).", "ωB97X-D3(BJ) saddle search and vibrations, and single points in four functionals, in PySCF, 2 runs (13 atoms): 6,570 to 10,529 s each on 8 vCPUs (AMD EPYC).", "ωB97X-D3(BJ) relaxation of a complex, its vibrations, and single points in four functionals, in PySCF, 2 runs (13 atoms): 2,641 to 4,110 s each on 8 vCPUs (AMD EPYC, Intel Xeon).", "search for forms with the ligands in other places, with the learned potential OrbMol-v2 (11 atoms): 39 s on 4 vCPUs (Intel Xeon).", "ωB97X-D3(BJ) relaxations and vibrations, and single points in four functionals, in PySCF (11 atoms): 1,165 s on 16 vCPUs (AMD EPYC)."]}